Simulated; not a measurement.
{"property": "wetting of a surface by a metal: the energies of its first pseudomorphic layers", "metal": "W", "substrate": "Au(100)", "series": ["Whole layers on Au(100), by the metal", "Whole layers of W, by the substrate"], "slab": "The slab was cut from the bulk crystal, and its lowest 2 atoms are held. Its cell has 9 atoms.", "method": "Plane-wave PAW DFT, with a dipole correction, a 17×17 k-mesh and 0.15 eV of Gaussian smearing, from which the energies are extrapolated to none. r²SCAN+rVV10 (cutoff 450 eV) chose the structures. PBEsol (420 eV), rev-vdW-DF2 (420 eV) and RPBE (420 eV) relaxed those again wherever they give a value, with no wider search. Each of these has its own lattice constant. In the DFT code each final energy had a search for lower electronic states with collinear spins, which doesn't try every magnetic order. There is no spin–orbit, zero-point or thermal term, and no vibrations were calculated. The free atom is in each method's lowest state, which needn't be the real atom's.", "search": "Each layer has one atom in the face's smallest cell. It was relaxed from each deep hollow of the best stack so far. Each method then relaxed the best again from a shifted start with no symmetry, while the other places may be saddles. The buried layer began as the first, with its atom and the substrate's top one swapped. The face's smallest cell allows nothing with a longer period, such as a slightly denser or looser layer, a dislocation, a ripple, or an alloy or antiferromagnetic order within a layer, any of which could lie lower. The clean face is unreconstructed too, which favours wetting where the real one reconstructs.", "definitions": "A layer's energy is the best stack's with it less the best without it, for each atom, over the unstrained bulk metal. If the first is negative, a whole layer is lower than large islands on this bare surface, so the metal wets it in equilibrium. If it's positive, this pseudomorphic layer alone doesn't wet.", "known_errors": "This method missed our own mark against measurements. In r²SCAN+rVV10 the first layer's sign gave the observed growth in 29 of 35 pairs, and wrongly said 'wets' in 1 and 'does not wet' in 5, while guessing that metals alone are wetted gets 29. Most of the latter misses are cobalt's. Real growth needn't be in equilibrium, and no nitride or carbide was among those pairs. On twelve of their own faces, metals' layers, which should be zero, were within 0.04 eV of it (about 1% of their cohesive energies). The smallest cell can hold a layer that isn't stable. Growing a stack layer by layer can miss a lower one. ", "doubts": ["Some of these results are doubtful; see the notes after them."], "layers'_energies_over_the_bulk_metal_eV": {"layer 1": {"r²SCAN+rVV10": 2.41, "PBEsol": 2.21, "rev-vdW-DF2": 2.27, "RPBE": 2.45}, "layer 2": {"r²SCAN+rVV10": 0.07, "PBEsol": 0.07, "rev-vdW-DF2": -0.03, "RPBE": -0.13}, "layer 3": {"r²SCAN+rVV10": 0.73, "PBEsol": 0.6, "rev-vdW-DF2": 0.63, "RPBE": 0.67}}, "agreement_on_the_sign": {"layer 1": "all 4 methods agree", "layer 2": "the methods disagree", "layer 3": "all 4 methods agree"}, "first_layer's_change_of_the_surface_energy_J_per_m2": {"r²SCAN+rVV10": 4.59, "PBEsol": 4.26, "rev-vdW-DF2": 4.25, "RPBE": 4.45}, "first_layer's_binding_against_free_atoms_eV": {"r²SCAN+rVV10": 5.94, "PBEsol": 6.93, "rev-vdW-DF2": 6.46, "RPBE": 5.21}, "first_layer_buried_under_the_substrate's_top_layer_over_lying_on_it_eV": {"r²SCAN+rVV10": -1.3, "PBEsol": -1.34, "rev-vdW-DF2": -1.3, "RPBE": -1.38}, "free_atom's_unpaired_electrons": {"r²SCAN+rVV10": 6.0, "PBEsol": 6.0, "rev-vdW-DF2": 6.0, "RPBE": 6.0}, "bulk_metal_cohesive_energy_eV": {"r²SCAN+rVV10": 8.35, "PBEsol": 9.14, "rev-vdW-DF2": 8.73, "RPBE": 7.65}, "in_r²SCAN+rVV10": {"surface_cell_ang": [[2.9, 0.0], [0.0, 2.9]], "bulk_metal": "bcc, with a = 3.162 Å", "principal_strains_of_the_layers_percent": {"against its own bcc (100)": [-8.3, -8.3], "against fcc (100) at the same volume per atom": [2.9, 2.9]}, "clean_slab": {"work_function_eV": 5.17}, "with 1 layer": {"neighbours_beneath_from_the_first_layer_up": ["4 Au at 2.79 Å, and straight above Au at a depth of 3.99 Å"], "bader_charges_from_the_first_layer_up_e": [0.45], "Hirshfeld_moments_from_the_first_layer_up_muB": [0.0], "top_layer's_d_band_centre_within_-10_to_8_eV_of_the_Fermi_level_eV": -0.12, "work_function_eV": 5.4, "atoms_ang": ["Au 0.000 0.000 2.000", "Au 1.450 1.450 4.050", "Au 0.000 0.000 6.101", "Au 1.450 1.450 8.158", "Au 0.000 0.000 10.212", "Au 1.450 1.450 12.270", "Au 0.000 0.000 14.321", "Au 1.450 1.450 16.386", "Au 0.000 0.000 18.487", "W 1.450 1.450 20.374"]}, "with 2 layers": {"neighbours_beneath_from_the_first_layer_up": ["1 Au at 2.84 Å, 1 Au at 2.85 Å and 2 Au at 2.94 Å, and straight above Au at a depth of 4.13 Å", "2 W at 2.45 Å"], "bader_charges_from_the_first_layer_up_e": [0.48, -0.05], "Hirshfeld_moments_from_the_first_layer_up_muB": [0.0, 0.0], "top_layer's_d_band_centre_within_-10_to_8_eV_of_the_Fermi_level_eV": 0.01, "work_function_eV": 4.72, "atoms_ang": ["Au 0.000 0.000 2.000", "Au 1.450 1.450 4.050", "Au -0.001 0.002 6.101", "Au 1.448 1.453 8.155", "Au -0.003 0.005 10.210", "Au 1.446 1.456 12.265", "Au -0.004 0.008 14.318", "Au 1.443 1.459 16.380", "Au -0.022 0.010 18.470", "W 1.328 1.460 20.512", "W 3.299 2.910 22.253"]}, "with 3 layers": {"neighbours_beneath_from_the_first_layer_up": ["2 Au at 2.83 Å and 2 Au at 2.85 Å, and straight above Au at a depth of 4.05 Å", "2 W at 2.73 Å and 2 W at 2.99 Å", "2 W at 2.53 Å and 2 W at 2.92 Å"], "top_layer's_other_places_over_this_one_eV": {"4 W at 2.65 Å, and straight above W at a depth of 3.60 Å": 0.05}, "bader_charges_from_the_first_layer_up_e": [0.4, 0.15, -0.1], "Hirshfeld_moments_from_the_first_layer_up_muB": [0.0, 0.0, 0.0], "top_layer's_d_band_centre_within_-10_to_8_eV_of_the_Fermi_level_eV": -0.01, "work_function_eV": 4.62, "atoms_ang": ["Au 0.000 0.000 2.000", "Au 1.450 1.450 4.050", "Au 0.003 -0.001 6.101", "Au 1.455 1.448 8.154", "Au 0.008 -0.002 10.209", "Au 1.460 1.447 12.262", "Au 0.012 -0.004 14.314", "Au 1.465 1.446 16.376", "Au 0.024 -0.004 18.462", "W 1.451 1.446 20.427", "W 3.151 2.896 22.411", "W 4.960 4.345 24.181"]}, "with the buried layer": {"top_atoms_ang": ["Au 0.000 0.000 14.318", "Au 1.450 1.450 16.398", "W 0.000 0.000 18.335", "Au 1.450 1.450 20.189"]}}, "notes_on_the_results": {"doubts": ["With the stack of 3, a layer moved from r²SCAN+rVV10's structure by 0.4 Å in RPBE, so that energy is of another structure, which also affects any that is counted from it."]}, "run_times": ["r²SCAN+rVV10 relaxation of a bulk metal in the DFT code, 2 runs (1 atoms): 8 to 9 s each on 8 vCPUs (AMD EPYC).", "r²SCAN+rVV10 relaxation of a clean slab (9 atoms): 78 s on 16 vCPUs (AMD EPYC).", "r²SCAN+rVV10 relaxation of whole layers, with the search for lower states, in the DFT code, 11 runs (10 to 12 atoms): 105 to 809 s each on 8 vCPUs (AMD EPYC).", "r²SCAN+rVV10 relaxation of whole layers from a shifted start, with no symmetry, in the DFT code, 8 runs (10 to 12 atoms): 69 to 262 s each on 8 vCPUs (AMD EPYC).", "PBEsol relaxation of a bulk metal in the DFT code, 2 runs (1 atoms): 7 to 8 s each on 8 vCPUs (AMD EPYC).", "PBEsol relaxation of a clean slab (9 atoms): 11 s on 16 vCPUs (AMD EPYC).", "PBEsol relaxation of whole layers, with the search for lower states, in the DFT code, 4 runs (10 to 12 atoms): 51 to 241 s each on 8 vCPUs (AMD EPYC).", "PBEsol relaxation of whole layers from a shifted start, with no symmetry, in the DFT code, 4 runs (10 to 12 atoms): 49 to 139 s each on 8 vCPUs (AMD EPYC).", "rev-vdW-DF2 relaxation of a bulk metal in the DFT code, 2 runs (1 atoms): 7 to 12 s each on 8 vCPUs (AMD EPYC).", "rev-vdW-DF2 relaxation of a clean slab (9 atoms): 9 s on 16 vCPUs (AMD EPYC).", "rev-vdW-DF2 relaxation of whole layers, with the search for lower states, in the DFT code, 4 runs (10 to 12 atoms): 79 to 380 s each on 8 vCPUs (AMD EPYC).", "rev-vdW-DF2 relaxation of whole layers from a shifted start, with no symmetry, in the DFT code, 4 runs (10 to 12 atoms): 47 to 100 s each on 8 vCPUs (AMD EPYC).", "RPBE relaxation of a bulk metal in the DFT code, 2 runs (1 atoms): 7 s each on 8 vCPUs (AMD EPYC).", "RPBE relaxation of a clean slab (9 atoms): 8 s on 16 vCPUs (AMD EPYC).", "RPBE relaxation of whole layers, with the search for lower states, in the DFT code, 4 runs (10 to 12 atoms): 63 to 268 s each on 8 vCPUs (AMD EPYC).", "RPBE relaxation of whole layers from a shifted start, with no symmetry, in the DFT code, 4 runs (10 to 12 atoms): 48 to 139 s each on 8 vCPUs (AMD EPYC).", "r²SCAN+rVV10 single point of a clean slab, with the search for lower states, in the DFT code (9 atoms): 63 s on 16 vCPUs (AMD EPYC).", "r²SCAN+rVV10 states of a free atom in the DFT code (1 atoms): 31 s on 8 vCPUs (AMD EPYC).", "PBEsol single point of a clean slab, with the search for lower states, in the DFT code (9 atoms): 38 s on 16 vCPUs (AMD EPYC).", "PBEsol states of a free atom in the DFT code (1 atoms): 13 s on 8 vCPUs (AMD EPYC).", "rev-vdW-DF2 single point of a clean slab, with the search for lower states, in the DFT code (9 atoms): 39 s on 16 vCPUs (AMD EPYC).", "rev-vdW-DF2 states of a free atom in the DFT code (1 atoms): 30 s on 8 vCPUs (AMD EPYC).", "RPBE single point of a clean slab, with the search for lower states, in the DFT code (9 atoms): 40 s on 16 vCPUs (AMD EPYC).", "RPBE states of a free atom in the DFT code (1 atoms): 13 s on 8 vCPUs (AMD EPYC)."]}